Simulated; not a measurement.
{"series": "Thermal ALD from NiCl2 and SiH4", "what_changes": "the film or its face", "about": "These values are gathered from the members' own records, and the series may have further members that aren't given here. A pair of members is compared in the methods that have both. The methods disagree on it if two put it in opposite orders, each by more than any stated margin, and it's otherwise too close to tell if one is within that margin. Signs are counted likewise. A percentage is null where the mean size is within the margin. Agreement between methods doesn't show that they're right.", "quantities": [{"quantity": "the lowest temperature at which the film grows, limited or not, in K", "methods_and_checks": ["Our own mean-field simulations of thermal ALD on one face of the film, every 25 °C from 50 to 650 °C, with rate constants from plane-wave DFT: rev-vdW-DF2's structures and vibrations, and each functional's single points. Doses are 10 Pa of the precursor for 2 s and 100 Pa of each co-reactant for 10 s. optB88-vdW is close kin to rev-vdW-DF2, and RPBE has no dispersion, which can give a molecule a false barrier to landing. The model has only the film's own surface and buries free carbon only where a quantity says so, so it can miss the decomposition that ends a real window. It assumes that by-products never return, so that an uphill cycle can run, that a dose of Si or B limits itself, and that just one layer of a compound film can react in a cycle, and mixes freely. It also assumes that H and a co-reactant's own species don't crowd the precursor's, though in DFT's layers they do. Many windows rest on that, so a note gives rev-vdW-DF2's value with shared crowding where it differs. Each cycle has its own list of steps, whose choice can change a carbon-bearing precursor's growth hundreds of times, and decide whether there is any. A full layer can jam, since a step's products need their whole size in it, which can give a false lack of growth. Growth can be very sensitive to those sizes: making one residue 7% smaller cut one cycle's a hundredfold, and giving fragments that differ only in H their own sizes, in place of one, moved some onsets by over 200 K, in several functionals alike. Growth counts as the film's where it's near its composition, the precursor doesn't go on depositing with its residues, and no one foreign solid stays favoured, with over one atom a nm² of its foreign elements on the face, through all the doses (in unlimited growth, the precursor's) of the last cycle, or of most of the last ones where they swing. One usually is after some dose, so a real film may be impure. Growth doesn't count as self-limited where a longer dose of the precursor, or of a co-reactant with Al or Zn, was found to raise the deposit steeply, to several layers. All four functionals put every checked deposition from a halide, a carbonyl or RuO4 too far uphill, by about half of its enthalpy's mean size, so a lack of growth, or etching, may be false even where they agree. This model missed our pass mark against published processes (70% of each outcome right, and temperatures within 50 K, better than guessing their median and 75% in order). So did an earlier version, whose cases guided its changes. It ran at its own doses, on flat faces, and is fitted to no case, but wasn't built blind to any. Growth counted, self-limited or not, at any temperature that the paper tried, unless one foreign solid stayed favoured. The figures are rev-vdW-DF2's. Its new cases are too few for a pass. Of 6 processes that grew the metal, it grew it in 3, but all of those are just old cases with one more dose. In 6 that grew an oxide or a nitride, it grew no metal, but nothing else either. For 7 precursors, its temperatures of decomposition were a mean 219 K from the published ones (42% of the absolute temperature; +162 K with its sign), or 120 K (23%; +40 K) if their carbon can become graphite, against 85 K for guessing their median. Many of the published ones are only upper bounds, and one is disputed. On the old cases, which are no test of the changes, it grew the metal in 19 of the 24 that did (RPBE in 4, and rev-vdW-DF2 in 2 if every adsorbate crowds every other), and wrongly in 3 of the 11 that didn't. It was off by 78 K (16%; +58 K) in 18 lowest reported temperatures of growth, against 47 K for guessing, and by 267 K (50%; +255 K) in 8 of decomposition, or 126 K (24%; +37 K) with graphite, against 86 K. Temperatures outside 50 to 650 °C count as those ends, and without graphite 9 of the 15 precursors didn't decompose below 650 °C. Most of the processes that grew the metal burn the ligands of Ru, Rh or Ir, and none confirms the model's growth from a chloride, or of a silicide or an aluminide. The model also missed our pass mark on published processes for Co, Cu, Ni, Pt, W and four nitrides, with no silicide or aluminide among them. They were listed beforehand, but the model was then changed after runs on closely related cycles, and a few weren't calculated. In rev-vdW-DF2 it grew the metal in 13 of 15 that did (7 if every adsorbate crowds every other, and 4 in RPBE), though two of those were only a Cu precursor's own decomposition. The count stayed at 13 until more of nitrogen's steps were added, which made it 14, but that came after these results had been seen, so the gain is no test. It grew the metal in just 2 of 12 more that had been set aside as poorer tests. It grew a conducting nitride in 2 of 10 that did, and only from 450 °C. Of 28 that gave an oxide, another nitride or nothing, it wrongly grew the conductor in 11 (4 with that crowding), and nothing in 14. With O₂ or O₃ as the only co-reactant, all 12 processes of Co, Cu, Ni and W really gave oxides, but it gave the metal in 7. It was off by a mean 122 K (23% of the absolute temperature; +89 K with its sign) in 11 lowest reported temperatures of growth, most of all on the nitrides, against 79 K for guessing their median. In 11 temperatures of decomposition, many only bounds and none on Cu or Ni, it was off by 264 K (51%; +264 K), or 135 K (26%; +84 K) with graphite, against 66 K. Those figures count as 650 °C the 2 that didn't grow below that, and the 7 that didn't decompose (1 with graphite)."], "members": [{"member": "Ni(111)", "note": "With shared crowding, none. The cycles already deposit from 323 K in rev-vdW-DF2 (solid NiSi), 448 K in r²SCAN+rVV10 (solid Ni2Si), 323 K in optB88-vdW (solid NiSi) and 373 K in RPBE (solid Ni2Si), and only the favouring of that solid keeps this from counting. How much of it would form wasn't calculated. At 275 °C rev-vdW-DF2 favours solid Si after SiH4, by 2.11 eV an atom. The model keeps such atoms on top, for another dose to remove, so a real film may be less pure, or that solid. For this halide the functionals may err downhill. rev-vdW-DF2's enthalpy of NiCl2(g) → Ni(s) + Cl2(g) at 25 °C is 0.29 eV, 63% under CCSD(T)'s 0.78 (which uses the metal's measured sublimation), and optB88-vdW's is near it. So their growth, above all by the precursor alone, may be false or begin too cold. In rev-vdW-DF2 NiCl2's dose is over 10,000 times its vapour pressure at 50 to 275 °C, so it would probably just condense there. The model doesn't let it, so any growth there may be false. At 300 to 375 °C in optB88-vdW growth counts as unlimited only because it's over 30 atoms a nm². It may be saturated, since one layer of Si or B can reduce about 40.", "rev-vdW-DF2": 448.0, "r²SCAN+rVV10": 498.0, "optB88-vdW": 448.0, "RPBE": 498.0}, {"member": "NiSi(010)", "note": "None up to 923 K in rev-vdW-DF2. Perhaps lower in r²SCAN+rVV10 and optB88-vdW. At 75 °C in optB88-vdW; 75 and 125 to 150 °C in RPBE the deposit's ratio of Si to Ni is over an eighth off 1, so some or all of it is another silicide or the metal, though it counts as NiSi. For this halide the functionals may err downhill. rev-vdW-DF2's enthalpy of NiCl2(g) → Ni(s) + Cl2(g) at 25 °C is 0.29 eV, 63% under CCSD(T)'s 0.78 (which uses the metal's measured sublimation), and optB88-vdW's is near it. So their growth, above all by the precursor alone, may be false or begin too cold. Any metal from the precursor by itself grows at this compound face's rates, though it would soon cover the face, so such growth may be false. In rev-vdW-DF2 NiCl2's dose is over 10,000 times its vapour pressure at 50 to 275 °C, so it would probably just condense there. The model doesn't let it, so any growth there may be false. In rev-vdW-DF2 at 50 to 400 °C a dose converts or removes nearly all of the main solid in the one layer within reach, so with a deeper reach it might go on. Near or below the simulated amounts of Ni*, DFT's layers rebuild the face or react, so their saturation is unsure, and a real face may go on reacting.", "r²SCAN+rVV10": 323.0, "optB88-vdW": 323.0, "RPBE": 348.0}, {"member": "NiSi(111)", "note": "With shared crowding, none. At 225 °C rev-vdW-DF2 favours solid NiCl2 after NiCl2, by 0.18 eV an atom. The model keeps such atoms on top, for another dose to remove, so a real film may be less pure, or that solid. At 200 to 225 °C in rev-vdW-DF2; 200 °C in optB88-vdW; 425 to 450 and 575 to 625 °C in RPBE the deposit's ratio of Si to Ni is over an eighth off 1, so some or all of it is another silicide or the metal, though it counts as NiSi. For this halide the functionals may err downhill. rev-vdW-DF2's enthalpy of NiCl2(g) → Ni(s) + Cl2(g) at 25 °C is 0.29 eV, 63% under CCSD(T)'s 0.78 (which uses the metal's measured sublimation), and optB88-vdW's is near it. So their growth, above all by the precursor alone, may be false or begin too cold. Any metal from the precursor by itself grows at this compound face's rates, though it would soon cover the face, so such growth may be false. In rev-vdW-DF2 NiCl2's dose is over 10,000 times its vapour pressure at 50 to 275 °C, so it would probably just condense there. The model doesn't let it, so any growth there may be false. At 200 °C in optB88-vdW the cycles don't settle, but swing, and their mean is given. Such swings need the model's uniform layer, and may not be real. In rev-vdW-DF2 at 200 to 400 °C a dose converts or removes nearly all of the main solid in the one layer within reach, so with a deeper reach it might go on.", "rev-vdW-DF2": 473.0, "optB88-vdW": 473.0, "RPBE": 698.0}, {"member": "NiSi₂(111)", "note": "None up to 923 K in RPBE. With shared crowding, none. For this halide the functionals may err downhill. rev-vdW-DF2's enthalpy of NiCl2(g) → Ni(s) + Cl2(g) at 25 °C is 0.29 eV, 63% under CCSD(T)'s 0.78 (which uses the metal's measured sublimation), and optB88-vdW's is near it. So their growth, above all by the precursor alone, may be false or begin too cold. Any metal from the precursor by itself grows at this compound face's rates, though it would soon cover the face, so such growth may be false. In rev-vdW-DF2 NiCl2's dose is over 10,000 times its vapour pressure at 50 to 275 °C, so it would probably just condense there. The model doesn't let it, so any growth there may be false. At 200 °C in r²SCAN+rVV10, where no growth is given, Ni starts to deposit within 200 more cycles, though perhaps not as the pure film. A functional was run so long at one temperature at most, so growth may start late at others too. In rev-vdW-DF2 at 275 to 400 °C a dose converts or removes nearly all of the main solid in the one layer within reach, so with a deeper reach it might go on. Near or below the simulated amounts of Ni* and Cl*, DFT's layers rebuild the face or react, so their saturation is unsure, and a real face may go on reacting.", "rev-vdW-DF2": 848.0, "r²SCAN+rVV10": 673.0, "optB88-vdW": 873.0}, {"member": "δ-Ni₂Si(100)", "note": "None up to 923 K in rev-vdW-DF2, r²SCAN+rVV10, optB88-vdW and RPBE. For this halide the functionals may err downhill. rev-vdW-DF2's enthalpy of NiCl2(g) → Ni(s) + Cl2(g) at 25 °C is 0.29 eV, 63% under CCSD(T)'s 0.78 (which uses the metal's measured sublimation), and optB88-vdW's is near it. So their growth, above all by the precursor alone, may be false or begin too cold. Any metal from the precursor by itself grows at this compound face's rates, though it would soon cover the face, so such growth may be false. In rev-vdW-DF2 NiCl2's dose is over 10,000 times its vapour pressure at 50 to 275 °C, so it would probably just condense there. The model doesn't let it, so any growth there may be false. Growth counts as self-limited at 450 to 650 °C in RPBE, though it's unlimited at a lower temperature. Only thresholds tell the two apart, so it may still rise in step with the dose. In rev-vdW-DF2 at 50 to 400 °C a dose converts or removes nearly all of the main solid in the one layer within reach, so with a deeper reach it might go on. Near or below the simulated amounts of Cl* and Si*, DFT's layers rebuild the face or react, so their saturation is unsure, and a real face may go on reacting."}]}, {"quantity": "the lowest temperature at which the precursor by itself goes on depositing its metal, or a carbide, nitride, oxide or phosphide of it, in K", "methods_and_checks": ["Our own mean-field simulations of thermal ALD on one face of the film, every 25 °C from 50 to 650 °C, with rate constants from plane-wave DFT: rev-vdW-DF2's structures and vibrations, and each functional's single points. Doses are 10 Pa of the precursor for 2 s and 100 Pa of each co-reactant for 10 s. optB88-vdW is close kin to rev-vdW-DF2, and RPBE has no dispersion, which can give a molecule a false barrier to landing. The model has only the film's own surface and buries free carbon only where a quantity says so, so it can miss the decomposition that ends a real window. It assumes that by-products never return, so that an uphill cycle can run, that a dose of Si or B limits itself, and that just one layer of a compound film can react in a cycle, and mixes freely. It also assumes that H and a co-reactant's own species don't crowd the precursor's, though in DFT's layers they do. Many windows rest on that, so a note gives rev-vdW-DF2's value with shared crowding where it differs. Each cycle has its own list of steps, whose choice can change a carbon-bearing precursor's growth hundreds of times, and decide whether there is any. A full layer can jam, since a step's products need their whole size in it, which can give a false lack of growth. Growth can be very sensitive to those sizes: making one residue 7% smaller cut one cycle's a hundredfold, and giving fragments that differ only in H their own sizes, in place of one, moved some onsets by over 200 K, in several functionals alike. Growth counts as the film's where it's near its composition, the precursor doesn't go on depositing with its residues, and no one foreign solid stays favoured, with over one atom a nm² of its foreign elements on the face, through all the doses (in unlimited growth, the precursor's) of the last cycle, or of most of the last ones where they swing. One usually is after some dose, so a real film may be impure. Growth doesn't count as self-limited where a longer dose of the precursor, or of a co-reactant with Al or Zn, was found to raise the deposit steeply, to several layers. All four functionals put every checked deposition from a halide, a carbonyl or RuO4 too far uphill, by about half of its enthalpy's mean size, so a lack of growth, or etching, may be false even where they agree. This model missed our pass mark against published processes (70% of each outcome right, and temperatures within 50 K, better than guessing their median and 75% in order). So did an earlier version, whose cases guided its changes. It ran at its own doses, on flat faces, and is fitted to no case, but wasn't built blind to any. Growth counted, self-limited or not, at any temperature that the paper tried, unless one foreign solid stayed favoured. The figures are rev-vdW-DF2's. Its new cases are too few for a pass. Of 6 processes that grew the metal, it grew it in 3, but all of those are just old cases with one more dose. In 6 that grew an oxide or a nitride, it grew no metal, but nothing else either. For 7 precursors, its temperatures of decomposition were a mean 219 K from the published ones (42% of the absolute temperature; +162 K with its sign), or 120 K (23%; +40 K) if their carbon can become graphite, against 85 K for guessing their median. Many of the published ones are only upper bounds, and one is disputed. On the old cases, which are no test of the changes, it grew the metal in 19 of the 24 that did (RPBE in 4, and rev-vdW-DF2 in 2 if every adsorbate crowds every other), and wrongly in 3 of the 11 that didn't. It was off by 78 K (16%; +58 K) in 18 lowest reported temperatures of growth, against 47 K for guessing, and by 267 K (50%; +255 K) in 8 of decomposition, or 126 K (24%; +37 K) with graphite, against 86 K. Temperatures outside 50 to 650 °C count as those ends, and without graphite 9 of the 15 precursors didn't decompose below 650 °C. Most of the processes that grew the metal burn the ligands of Ru, Rh or Ir, and none confirms the model's growth from a chloride, or of a silicide or an aluminide. The model also missed our pass mark on published processes for Co, Cu, Ni, Pt, W and four nitrides, with no silicide or aluminide among them. They were listed beforehand, but the model was then changed after runs on closely related cycles, and a few weren't calculated. In rev-vdW-DF2 it grew the metal in 13 of 15 that did (7 if every adsorbate crowds every other, and 4 in RPBE), though two of those were only a Cu precursor's own decomposition. The count stayed at 13 until more of nitrogen's steps were added, which made it 14, but that came after these results had been seen, so the gain is no test. It grew the metal in just 2 of 12 more that had been set aside as poorer tests. It grew a conducting nitride in 2 of 10 that did, and only from 450 °C. Of 28 that gave an oxide, another nitride or nothing, it wrongly grew the conductor in 11 (4 with that crowding), and nothing in 14. With O₂ or O₃ as the only co-reactant, all 12 processes of Co, Cu, Ni and W really gave oxides, but it gave the metal in 7. It was off by a mean 122 K (23% of the absolute temperature; +89 K with its sign) in 11 lowest reported temperatures of growth, most of all on the nitrides, against 79 K for guessing their median. In 11 temperatures of decomposition, many only bounds and none on Cu or Ni, it was off by 264 K (51%; +264 K), or 135 K (26%; +84 K) with graphite, against 66 K. Those figures count as 650 °C the 2 that didn't grow below that, and the 7 that didn't decompose (1 with graphite)."], "members": [{"member": "Ni(111)", "note": "For this halide the functionals may err downhill. rev-vdW-DF2's enthalpy of NiCl2(g) → Ni(s) + Cl2(g) at 25 °C is 0.29 eV, 63% under CCSD(T)'s 0.78 (which uses the metal's measured sublimation), and optB88-vdW's is near it. So their growth, above all by the precursor alone, may be false or begin too cold. In rev-vdW-DF2 NiCl2's dose is over 10,000 times its vapour pressure at 50 to 275 °C, so it would probably just condense there. The model doesn't let it, so any growth there may be false.", "rev-vdW-DF2": 598.0, "r²SCAN+rVV10": 923.0, "optB88-vdW": 623.0, "RPBE": 923.0}, {"member": "NiSi(010)", "note": "For this halide the functionals may err downhill. rev-vdW-DF2's enthalpy of NiCl2(g) → Ni(s) + Cl2(g) at 25 °C is 0.29 eV, 63% under CCSD(T)'s 0.78 (which uses the metal's measured sublimation), and optB88-vdW's is near it. So their growth, above all by the precursor alone, may be false or begin too cold. Any metal from the precursor by itself grows at this compound face's rates, though it would soon cover the face, so such growth may be false. In rev-vdW-DF2 NiCl2's dose is over 10,000 times its vapour pressure at 50 to 275 °C, so it would probably just condense there. The model doesn't let it, so any growth there may be false. Near or below the simulated amounts of Ni*, DFT's layers rebuild the face or react, so their saturation is unsure, and a real face may go on reacting.", "rev-vdW-DF2": 448.0, "r²SCAN+rVV10": 923.0, "optB88-vdW": 498.0, "RPBE": 898.0}, {"member": "NiSi(111)", "note": "For this halide the functionals may err downhill. rev-vdW-DF2's enthalpy of NiCl2(g) → Ni(s) + Cl2(g) at 25 °C is 0.29 eV, 63% under CCSD(T)'s 0.78 (which uses the metal's measured sublimation), and optB88-vdW's is near it. So their growth, above all by the precursor alone, may be false or begin too cold. Any metal from the precursor by itself grows at this compound face's rates, though it would soon cover the face, so such growth may be false. In rev-vdW-DF2 NiCl2's dose is over 10,000 times its vapour pressure at 50 to 275 °C, so it would probably just condense there. The model doesn't let it, so any growth there may be false.", "rev-vdW-DF2": 473.0, "r²SCAN+rVV10": 923.0, "optB88-vdW": 498.0, "RPBE": 923.0}, {"member": "NiSi₂(111)", "note": "For this halide the functionals may err downhill. rev-vdW-DF2's enthalpy of NiCl2(g) → Ni(s) + Cl2(g) at 25 °C is 0.29 eV, 63% under CCSD(T)'s 0.78 (which uses the metal's measured sublimation), and optB88-vdW's is near it. So their growth, above all by the precursor alone, may be false or begin too cold. Any metal from the precursor by itself grows at this compound face's rates, though it would soon cover the face, so such growth may be false. In rev-vdW-DF2 NiCl2's dose is over 10,000 times its vapour pressure at 50 to 275 °C, so it would probably just condense there. The model doesn't let it, so any growth there may be false. Near or below the simulated amounts of Ni* and Cl*, DFT's layers rebuild the face or react, so their saturation is unsure, and a real face may go on reacting.", "r²SCAN+rVV10": 923.0, "RPBE": 898.0}, {"member": "δ-Ni₂Si(100)", "note": "For this halide the functionals may err downhill. rev-vdW-DF2's enthalpy of NiCl2(g) → Ni(s) + Cl2(g) at 25 °C is 0.29 eV, 63% under CCSD(T)'s 0.78 (which uses the metal's measured sublimation), and optB88-vdW's is near it. So their growth, above all by the precursor alone, may be false or begin too cold. Any metal from the precursor by itself grows at this compound face's rates, though it would soon cover the face, so such growth may be false. In rev-vdW-DF2 NiCl2's dose is over 10,000 times its vapour pressure at 50 to 275 °C, so it would probably just condense there. The model doesn't let it, so any growth there may be false. Near or below the simulated amounts of Cl*, DFT's layers rebuild the face or react, so their saturation is unsure, and a real face may go on reacting.", "rev-vdW-DF2": 448.0, "r²SCAN+rVV10": 923.0, "optB88-vdW": 498.0, "RPBE": 898.0}]}, {"quantity": "the width of the film's window of self-limited growth up to 400 °C, in K (25 for each temperature in it)", "methods_and_checks": ["Our own mean-field simulations of thermal ALD on one face of the film, every 25 °C from 50 to 650 °C, with rate constants from plane-wave DFT: rev-vdW-DF2's structures and vibrations, and each functional's single points. Doses are 10 Pa of the precursor for 2 s and 100 Pa of each co-reactant for 10 s. optB88-vdW is close kin to rev-vdW-DF2, and RPBE has no dispersion, which can give a molecule a false barrier to landing. The model has only the film's own surface and buries free carbon only where a quantity says so, so it can miss the decomposition that ends a real window. It assumes that by-products never return, so that an uphill cycle can run, that a dose of Si or B limits itself, and that just one layer of a compound film can react in a cycle, and mixes freely. It also assumes that H and a co-reactant's own species don't crowd the precursor's, though in DFT's layers they do. Many windows rest on that, so a note gives rev-vdW-DF2's value with shared crowding where it differs. Each cycle has its own list of steps, whose choice can change a carbon-bearing precursor's growth hundreds of times, and decide whether there is any. A full layer can jam, since a step's products need their whole size in it, which can give a false lack of growth. Growth can be very sensitive to those sizes: making one residue 7% smaller cut one cycle's a hundredfold, and giving fragments that differ only in H their own sizes, in place of one, moved some onsets by over 200 K, in several functionals alike. Growth counts as the film's where it's near its composition, the precursor doesn't go on depositing with its residues, and no one foreign solid stays favoured, with over one atom a nm² of its foreign elements on the face, through all the doses (in unlimited growth, the precursor's) of the last cycle, or of most of the last ones where they swing. One usually is after some dose, so a real film may be impure. Growth doesn't count as self-limited where a longer dose of the precursor, or of a co-reactant with Al or Zn, was found to raise the deposit steeply, to several layers. All four functionals put every checked deposition from a halide, a carbonyl or RuO4 too far uphill, by about half of its enthalpy's mean size, so a lack of growth, or etching, may be false even where they agree. This model missed our pass mark against published processes (70% of each outcome right, and temperatures within 50 K, better than guessing their median and 75% in order). So did an earlier version, whose cases guided its changes. It ran at its own doses, on flat faces, and is fitted to no case, but wasn't built blind to any. Growth counted, self-limited or not, at any temperature that the paper tried, unless one foreign solid stayed favoured. The figures are rev-vdW-DF2's. Its new cases are too few for a pass. Of 6 processes that grew the metal, it grew it in 3, but all of those are just old cases with one more dose. In 6 that grew an oxide or a nitride, it grew no metal, but nothing else either. For 7 precursors, its temperatures of decomposition were a mean 219 K from the published ones (42% of the absolute temperature; +162 K with its sign), or 120 K (23%; +40 K) if their carbon can become graphite, against 85 K for guessing their median. Many of the published ones are only upper bounds, and one is disputed. On the old cases, which are no test of the changes, it grew the metal in 19 of the 24 that did (RPBE in 4, and rev-vdW-DF2 in 2 if every adsorbate crowds every other), and wrongly in 3 of the 11 that didn't. It was off by 78 K (16%; +58 K) in 18 lowest reported temperatures of growth, against 47 K for guessing, and by 267 K (50%; +255 K) in 8 of decomposition, or 126 K (24%; +37 K) with graphite, against 86 K. Temperatures outside 50 to 650 °C count as those ends, and without graphite 9 of the 15 precursors didn't decompose below 650 °C. Most of the processes that grew the metal burn the ligands of Ru, Rh or Ir, and none confirms the model's growth from a chloride, or of a silicide or an aluminide. The model also missed our pass mark on published processes for Co, Cu, Ni, Pt, W and four nitrides, with no silicide or aluminide among them. They were listed beforehand, but the model was then changed after runs on closely related cycles, and a few weren't calculated. In rev-vdW-DF2 it grew the metal in 13 of 15 that did (7 if every adsorbate crowds every other, and 4 in RPBE), though two of those were only a Cu precursor's own decomposition. The count stayed at 13 until more of nitrogen's steps were added, which made it 14, but that came after these results had been seen, so the gain is no test. It grew the metal in just 2 of 12 more that had been set aside as poorer tests. It grew a conducting nitride in 2 of 10 that did, and only from 450 °C. Of 28 that gave an oxide, another nitride or nothing, it wrongly grew the conductor in 11 (4 with that crowding), and nothing in 14. With O₂ or O₃ as the only co-reactant, all 12 processes of Co, Cu, Ni and W really gave oxides, but it gave the metal in 7. It was off by a mean 122 K (23% of the absolute temperature; +89 K with its sign) in 11 lowest reported temperatures of growth, most of all on the nitrides, against 79 K for guessing their median. In 11 temperatures of decomposition, many only bounds and none on Cu or Ni, it was off by 264 K (51%; +264 K), or 135 K (26%; +84 K) with graphite, against 66 K. Those figures count as 650 °C the 2 that didn't grow below that, and the 7 that didn't decompose (1 with graphite)."], "members": [{"member": "Ni(111)", "note": "With shared crowding, 0 K. At 275 °C rev-vdW-DF2 favours solid Si after SiH4, by 2.11 eV an atom. The model keeps such atoms on top, for another dose to remove, so a real film may be less pure, or that solid. For this halide the functionals may err downhill. rev-vdW-DF2's enthalpy of NiCl2(g) → Ni(s) + Cl2(g) at 25 °C is 0.29 eV, 63% under CCSD(T)'s 0.78 (which uses the metal's measured sublimation), and optB88-vdW's is near it. So their growth, above all by the precursor alone, may be false or begin too cold. In rev-vdW-DF2 NiCl2's dose is over 10,000 times its vapour pressure at 50 to 275 °C, so it would probably just condense there. The model doesn't let it, so any growth there may be false. At 300 to 375 °C in optB88-vdW growth counts as unlimited only because it's over 30 atoms a nm². It may be saturated, since one layer of Si or B can reduce about 40.", "rev-vdW-DF2": 200.0, "r²SCAN+rVV10": 200.0, "optB88-vdW": 125.0, "RPBE": 200.0}, {"member": "NiSi(010)", "note": "At 75 °C in optB88-vdW; 75 and 125 to 150 °C in RPBE the deposit's ratio of Si to Ni is over an eighth off 1, so some or all of it is another silicide or the metal, though it counts as NiSi. For this halide the functionals may err downhill. rev-vdW-DF2's enthalpy of NiCl2(g) → Ni(s) + Cl2(g) at 25 °C is 0.29 eV, 63% under CCSD(T)'s 0.78 (which uses the metal's measured sublimation), and optB88-vdW's is near it. So their growth, above all by the precursor alone, may be false or begin too cold. Any metal from the precursor by itself grows at this compound face's rates, though it would soon cover the face, so such growth may be false. In rev-vdW-DF2 NiCl2's dose is over 10,000 times its vapour pressure at 50 to 275 °C, so it would probably just condense there. The model doesn't let it, so any growth there may be false. In rev-vdW-DF2 at 50 to 400 °C a dose converts or removes nearly all of the main solid in the one layer within reach, so with a deeper reach it might go on. Near or below the simulated amounts of Ni*, DFT's layers rebuild the face or react, so their saturation is unsure, and a real face may go on reacting.", "rev-vdW-DF2": 0.0, "r²SCAN+rVV10": 25.0, "RPBE": 100.0}, {"member": "NiSi(111)", "note": "With shared crowding, 0 K. At 225 °C rev-vdW-DF2 favours solid NiCl2 after NiCl2, by 0.18 eV an atom. The model keeps such atoms on top, for another dose to remove, so a real film may be less pure, or that solid. At 200 to 225 °C in rev-vdW-DF2; 200 °C in optB88-vdW; 425 to 450 and 575 to 625 °C in RPBE the deposit's ratio of Si to Ni is over an eighth off 1, so some or all of it is another silicide or the metal, though it counts as NiSi. For this halide the functionals may err downhill. rev-vdW-DF2's enthalpy of NiCl2(g) → Ni(s) + Cl2(g) at 25 °C is 0.29 eV, 63% under CCSD(T)'s 0.78 (which uses the metal's measured sublimation), and optB88-vdW's is near it. So their growth, above all by the precursor alone, may be false or begin too cold. Any metal from the precursor by itself grows at this compound face's rates, though it would soon cover the face, so such growth may be false. In rev-vdW-DF2 NiCl2's dose is over 10,000 times its vapour pressure at 50 to 275 °C, so it would probably just condense there. The model doesn't let it, so any growth there may be false. At 200 °C in optB88-vdW the cycles don't settle, but swing, and their mean is given. Such swings need the model's uniform layer, and may not be real. In rev-vdW-DF2 at 200 to 400 °C a dose converts or removes nearly all of the main solid in the one layer within reach, so with a deeper reach it might go on.", "r²SCAN+rVV10": 25.0, "RPBE": 0.0}, {"member": "NiSi₂(111)", "note": "For this halide the functionals may err downhill. rev-vdW-DF2's enthalpy of NiCl2(g) → Ni(s) + Cl2(g) at 25 °C is 0.29 eV, 63% under CCSD(T)'s 0.78 (which uses the metal's measured sublimation), and optB88-vdW's is near it. So their growth, above all by the precursor alone, may be false or begin too cold. Any metal from the precursor by itself grows at this compound face's rates, though it would soon cover the face, so such growth may be false. In rev-vdW-DF2 NiCl2's dose is over 10,000 times its vapour pressure at 50 to 275 °C, so it would probably just condense there. The model doesn't let it, so any growth there may be false. At 200 °C in r²SCAN+rVV10, where no growth is given, Ni starts to deposit within 200 more cycles, though perhaps not as the pure film. A functional was run so long at one temperature at most, so growth may start late at others too. In rev-vdW-DF2 at 275 to 400 °C a dose converts or removes nearly all of the main solid in the one layer within reach, so with a deeper reach it might go on. Near or below the simulated amounts of Ni* and Cl*, DFT's layers rebuild the face or react, so their saturation is unsure, and a real face may go on reacting.", "rev-vdW-DF2": 0.0, "r²SCAN+rVV10": 25.0, "optB88-vdW": 0.0, "RPBE": 0.0}, {"member": "δ-Ni₂Si(100)", "note": "For this halide the functionals may err downhill. rev-vdW-DF2's enthalpy of NiCl2(g) → Ni(s) + Cl2(g) at 25 °C is 0.29 eV, 63% under CCSD(T)'s 0.78 (which uses the metal's measured sublimation), and optB88-vdW's is near it. So their growth, above all by the precursor alone, may be false or begin too cold. Any metal from the precursor by itself grows at this compound face's rates, though it would soon cover the face, so such growth may be false. In rev-vdW-DF2 NiCl2's dose is over 10,000 times its vapour pressure at 50 to 275 °C, so it would probably just condense there. The model doesn't let it, so any growth there may be false. Growth counts as self-limited at 450 to 650 °C in RPBE, though it's unlimited at a lower temperature. Only thresholds tell the two apart, so it may still rise in step with the dose. In rev-vdW-DF2 at 50 to 400 °C a dose converts or removes nearly all of the main solid in the one layer within reach, so with a deeper reach it might go on. Near or below the simulated amounts of Cl* and Si*, DFT's layers rebuild the face or react, so their saturation is unsure, and a real face may go on reacting.", "rev-vdW-DF2": 0.0, "r²SCAN+rVV10": 0.0, "optB88-vdW": 0.0, "RPBE": 0.0}]}]}